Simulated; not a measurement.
{"formula": "GaGeCl", "space_group": "Cmcm", "property": "Bader charges", "method": {"name": "r²SCAN+rVV10, with Bader's analysis of the density", "program": "our DFT code", "known_error": "In our tests on over 100 crystals, our DFT code's and VASP's mean charges of an element differed by 0.01 e in the median, and by about 0.3 e at most, in perchlorates, where our DFT code's match a calculation with all the electrons."}, "notes": ["A Bader charge is not an oxidation state: in a salt it's usually smaller, and in an alloy it also counts how the atoms share the space.", "Our own script averages the atoms' charges, and gives any maximum of the density on a bond between two like atoms of a non-metal or metalloid to those atoms."], "caution": "The crystal's structure or ground state is in some doubt; see the notes after the results.", "structure": {"cell": {"a": 4.261, "b": 17.844, "c": 3.805}, "sites": [["Ga", "4c", 0, 0.107, 0.25], ["Ge", "4c", 0, 0.542, 0.25], ["Cl", "4c", 0, 0.8106, 0.25]], "relaxed_in": "r²SCAN+rVV10", "starting_structure": "a guess, made by putting other elements into another crystal's structure, and relaxing or resizing it with learned potentials"}, "values": {"mean_charges_e": {"Ga": 0.81, "Ge": -0.2, "Cl": -0.61}, "mean_basin_volumes_Å3": {"Ga": 17.4, "Ge": 24.3, "Cl": 30.6}}, "ground_state": {"method": "r²SCAN+rVV10", "program": "our DFT code", "energy_above_hull_meV_per_atom": 16, "magnetic_order": "none"}, "notes_on_the_results": {"notes": ["The remaining notes are on the crystal's structure and ground state.", "At its size, the gap in r²SCAN+rVV10 is typically 20 to 40% too narrow, by our tests, and can be under half the real one."]}, "run_times": {"this_property": ["Our DFT code, r²SCAN+rVV10 single point with Bader charges (6 atoms, 270 k-points): 19 s on 4 vCPUs (Intel Xeon)."]}}